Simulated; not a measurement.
{"material": "P6₃/mmc Ti(10-11) on F-43m CdS(110)", "family": "metals on semiconductors and insulators", "design": {"substrate": "CdS F-43m", "film": "Ti", "fit": 1}, "method": "One abrupt interface between two stoichiometric slabs in vacuum, at 0 K, with the film strained to the substrate. Indices are on the axes of each space group's standard setting. Each crystal was relaxed beforehand in r²SCAN+rVV10 in VASP. The learned potential PET-MAD ranked its faces and endings, and with D3 chose the arrangement, and but for magnetic metals and some other magnets set the film's thinning and inner displacements and each slab's far face, which DFT holds as they are. r²SCAN+rVV10 in our DFT code (PAW, 480 eV, dipole correction) relaxed up to 6 Å on each side of the interface, and the same atoms of each slab alone, for up to three pairs of endings. The values are those of the pair with the highest work of separation less the cost of its two cuts, which is the potential's less what the bare slabs gain in DFT. Band edges are those of the unstrained bulk crystals in HSE06, plus any spin–orbit shift from r²SCAN in VASP, lined up by the atoms' potentials in each slab's middle, and followed to the interface along any field there.", "check_against_measurements": {"summary": "The barriers were compared with published measurements on 249 pairs, whatever face was measured and with a pair's two barriers related by its measured gap, and were 0.45 eV off for electrons and 0.53 for holes (root mean square), with the largest misses on wide gaps. Their differences between two substrates under one metal beat predicting none, though for electrons only narrowly without the gaps of over 5 eV, but those between two metals on one substrate didn't: they were 0.44 eV off against 0.38, though 70% of those measured at 0.2 eV or more had the right sign. The works were compared with those of 62 pairs, mostly from liquid drops on ceramics or glass and then raised by 28% (the median by which the solid metals' calculated surface energies exceed their liquids' measured surface tensions), and were 0.76 J/m² too high on average, most of all on nitrides, SiC and diamond, and their differences were worse than predicting none (1.04 against 0.54 J/m²). The dipole is unchecked. Where two metals' barriers were calculated to differ by 0.65 eV or more, the measured difference was typically a third of that, so a ranking of metals is the calculation's, and may not hold in real contacts. The 25 electron barriers that were calculated at 0.6 eV or less, with 1.5 eV or more for holes, were 0.5 eV too low on average. About a fifth of the library was added after this comparison: most of its magnets, ordered alloys and semimetals, every crystal of over 24 atoms, and those with Pr, Nd or a noble gas. Eleven electron barriers with those metals, seven of them Cr's, were then 0.77 eV off, or 0.43 without Cr on BN, which was 2.2 eV too low. Three more were stopped unfinished.", "properties": {"electron barrier": {"bar": "missed, with an error in a change of substrate of 0.63 eV, against a bar of 0.40 and 1.31 for predicting no change", "least_change_taken_as_resolved": "0.65 eV"}, "hole barrier": {"bar": "missed, with an error in a change of substrate of 0.80 eV, against a bar of 0.40 and 1.71 for predicting no change", "least_change_taken_as_resolved": "0.8 eV"}}, "failed": {"a barrier's change between two metals on one substrate": "an error of 0.44 eV, against a bar of 0.40 and 0.38 for predicting no change", "work of separation": "an error in a change of 1.04 J/m², against a bar of 0.45 and 0.54 for predicting no change"}}, "known_limit": "Against measurements of liquid metals on crystals with a gap, this method's works of separation did worse than predicting no change. They are those of ideal, clean faces, and can be many times the measured ones, above all on diamond, SiC and nitrides. Our DFT code often warns that a k-mesh, which is shifted off Γ, lacks the crystal's symmetry. For 107 bulk crystals with that warning, the HSE06 gaps were within 0.1 eV of VASP's. Its effect on the slabs is untested.", "warnings": ["Nothing tests how far the two crystals would react in time, or whether this interface could be grown. Other faces, endings or oxygen contents can give very different values."], "caution": "Some of these results are doubtful; see the notes after them.", "substrate": {"formula": "CdS", "space_group": "F-43m", "lattice_lengths_A": [5.862, 5.862, 5.862], "face": "(110)", "cells_in_the_ending": 1, "outer_planes_before_relaxing": "CdS, CdS at 2.1 Å", "on_the_relaxed_bare_face": "each element's outermost atom lies at a depth of 0.0 Å for S and 0.7 Å for Cd", "hse06_gap_eV": 2.11, "r2scan_rvv10_gap_without_spin_orbit_coupling_eV": 1.5, "spin_orbit_coupling_included": true, "bare_ionisation_energy_eV": 6.69, "bare_electron_affinity_eV": 4.58}, "film": {"formula": "Ti", "space_group": "P6_3/mmc", "lattice_lengths_A": [2.93, 2.93, 4.638], "face": "(10-11)", "cells_in_the_ending": 1, "outer_planes_before_relaxing": "Ti, Ti at 0.4 Å, Ti at 2.2 Å, Ti at 2.6 Å", "note": "The lattice lengths are the unstrained crystal's, and the bare levels the strained film's.", "bare_work_function_eV": 3.89}, "fit": "6 cells of Ti(10-11) on 4 of CdS(110), with [1-10-1] along [1-1-2], in 97.2 Å² and 160 atoms; the film is strained by +4.6% and +0.0% in the plane and −2.6% along its normal", "values": {"electron_barrier_eV": 0.13, "hole_barrier_eV": 1.98, "work_of_separation_J_per_m2": 2.69, "shortest_distance_across_A": 2.31, "interface_dipole_eV": -0.83}, "standard_errors": {"electron_barrier_eV": 0.2, "hole_barrier_eV": 0.2, "interface_dipole_eV": 0.2}, "definitions": {"electron_barrier_eV": "The substrate's conduction edge less the Fermi level.", "hole_barrier_eV": "The Fermi level less the substrate's valence edge.", "work_of_separation_J_per_m2": "The energy to part the interface into two relaxed slabs, with the film still strained.", "shortest_distance_across_A": "The shortest distance between an atom of the substrate and one of the film.", "interface_dipole_eV": "How far joining raises the film's levels against the substrate's, from where a common vacuum level puts them.", "standard_errors": "Rough allowances for tied endings, a field in a slab, charge in r²SCAN's bands or a semimetal's gap on the k-mesh. They aren't statistical, and leave out the method's own error."}, "search": ["the learned potential PET-MAD, with D3's dispersion, relaxed 32 placings, and has a work of separation of 2.81 J/m² for this one", "CdS ends, before relaxing and in one cell of its face, in CdS, CdS at 2.1 Å", "Ti ends, before relaxing and in one cell of its face, in Ti, Ti at 0.4 Å, Ti at 2.2 Å, Ti at 2.6 Å"], "other_endings": [], "bonding": "shortest distance across 2.31 Å (Ti–S, the film's atom first); contacts within 1.17 times their covalent radii and 0.7 Å of both atoms' shortest: Ti–S 15.4 per nm² at 2.31–2.63 Å, Ti–Cd 13.4 per nm² at 2.78–3.21 Å", "structure": {"cell_A": [[4.145, 5.862, 0.0], [-12.435, 5.862, 0.0], [0.0, 0.0, 48.0]], "symbols": "Cd S Cd S Cd S Cd S Cd S Cd S Cd S Cd S Cd S Cd S Cd S Cd S Cd S Cd S Cd S Cd S Cd S Cd S Cd S Cd S Cd S Cd S Cd S Cd S Cd S Cd S Cd S Cd S Cd S Cd S Cd S Cd S Cd S Cd S Cd S Cd S Cd S Cd S Cd S Cd S Cd S Cd S Cd S Cd S Ti Ti Ti Ti Ti Ti Ti Ti Ti Ti Ti Ti Ti Ti Ti Ti Ti Ti Ti Ti Ti Ti Ti Ti Ti Ti Ti Ti Ti Ti Ti Ti Ti Ti Ti Ti Ti Ti Ti Ti Ti Ti Ti Ti Ti Ti Ti Ti Ti Ti Ti Ti Ti Ti Ti Ti Ti Ti Ti Ti Ti Ti Ti Ti Ti Ti Ti Ti Ti Ti Ti Ti", "substrate_atoms": 88, "positions_from_the_learned_potential_A": [[-8.28, 6.3, 7.86], [-6.21, 7.45, 7.21], [-6.21, 8.83, 9.31], [-8.28, 10.28, 9.48], [-8.29, 5.91, 11.54], [-6.21, 7.37, 11.45], [-6.22, 8.79, 13.55], [-8.29, 10.26, 13.55], [-8.29, 5.86, 15.63], [-6.22, 7.33, 15.63], [-6.22, 8.79, 17.7], [-8.29, 10.26, 17.7], [-8.29, 5.86, 19.77], [-6.22, 7.33, 19.77], [-6.22, 8.79, 21.84], [-8.29, 10.26, 21.84], [-8.25, 5.93, 23.84], [-6.24, 7.47, 24.0], [-6.07, 8.6, 26.4], [-8.25, 10.14, 25.97], [-7.29, 6.09, 27.72], [-7.48, 9.24, 29.33], [-4.14, 6.3, 7.86], [-2.06, 7.45, 7.21], [-6.21, 2.96, 9.31], [-8.28, 4.42, 9.48], [-4.14, 5.91, 11.54], [-2.07, 7.37, 11.45], [-2.07, 8.79, 13.55], [-8.29, 4.4, 13.55], [-4.15, 5.86, 15.63], [-2.07, 7.33, 15.63], [-2.07, 8.79, 17.7], [-8.29, 4.4, 17.7], [-4.15, 5.86, 19.77], [-2.07, 7.33, 19.77], [-2.07, 8.79, 21.84], [-8.29, 4.4, 21.84], [-4.21, 6.02, 23.74], [-2.05, 7.36, 23.98], [-6.29, 3.12, 25.89], [-8.34, 4.57, 25.97], [-4.22, 6.44, 27.38], [-6.16, 3.27, 28.63], [0.01, 0.44, 7.86], [-10.36, 7.45, 7.21], [2.08, 2.96, 9.31], [0.01, 4.42, 9.48], [0.0, 0.05, 11.54], [-10.36, 7.37, 11.45], [2.07, 2.93, 13.55], [-0.0, 4.4, 13.55], [0.0, 0.0, 15.63], [-10.36, 7.33, 15.63], [2.07, 2.93, 17.7], [-0.0, 4.4, 17.7], [0.0, 0.0, 19.77], [-10.36, 7.33, 19.77], [2.07, 2.93, 21.84], [-0.0, 4.4, 21.84], [-8.3, 11.64, 23.94], [-10.41, 7.28, 23.89], [-10.31, 8.68, 25.92], [0.07, 4.42, 26.04], [2.95, 5.24, 27.92], [-10.09, 7.18, 28.14], [0.01, 6.3, 7.86], [-2.06, 1.59, 7.21], [-2.07, 2.96, 9.31], [-4.14, 4.42, 9.48], [0.0, 5.91, 11.54], [-2.07, 1.51, 11.45], [-2.07, 2.93, 13.55], [-4.15, 4.4, 13.55], [-0.0, 5.86, 15.63], [-2.07, 1.47, 15.63], [-2.07, 2.93, 17.7], [-4.15, 4.4, 17.7], [-0.0, 5.86, 19.77], [-2.07, 1.47, 19.77], [-2.07, 2.93, 21.84], [-4.15, 4.4, 21.84], [-0.0, 5.84, 23.9], [-2.06, 1.44, 23.95], [-2.08, 3.05, 25.83], [-4.15, 4.49, 25.76], [-1.32, 5.89, 27.69], [-2.38, 2.24, 28.34], [-2.9, 4.04, 40.79], [-5.59, 4.87, 40.35], [-2.81, 8.72, 38.8], [-4.11, 3.73, 38.33], [-6.06, 4.7, 36.6], [-3.25, 5.55, 36.18], [-4.52, 3.59, 34.43], [-7.26, 4.41, 34.04], [-3.63, 5.39, 32.2], [-5.79, 3.38, 31.94], [-7.78, 4.27, 30.17], [-4.96, 5.1, 29.86], [-9.12, 6.97, 40.79], [0.63, 1.94, 40.35], [3.41, 5.79, 38.8], [-10.33, 6.66, 38.33], [0.16, 1.77, 36.6], [-9.47, 8.48, 36.18], [-10.74, 6.52, 34.43], [-1.0, 1.57, 34.0], [-9.84, 8.26, 32.29], [-11.79, 6.37, 31.93], [-1.21, 1.39, 30.26], [1.21, 2.66, 29.72], [-3.59, 6.97, 40.79], [-6.28, 7.8, 40.35], [-7.65, 5.79, 38.8], [-4.8, 6.66, 38.33], [-6.75, 7.63, 36.6], [-3.94, 8.48, 36.18], [-5.21, 6.52, 34.43], [-7.9, 7.41, 34.03], [-4.32, 8.21, 32.09], [-6.42, 6.26, 31.87], [-8.49, 7.23, 30.15], [-5.6, 7.81, 29.51], [2.63, 4.04, 40.79], [-0.07, 4.87, 40.35], [-1.43, 2.86, 38.8], [1.42, 3.73, 38.33], [-0.53, 4.7, 36.6], [2.28, 5.55, 36.18], [1.01, 3.59, 34.43], [-1.71, 4.47, 34.03], [1.75, 5.6, 32.32], [-0.12, 3.53, 31.86], [-2.02, 4.21, 30.05], [0.64, 5.61, 29.8], [-8.42, 4.04, 40.79], [-6.97, 10.74, 40.35], [-8.34, 8.72, 38.8], [-5.49, 9.59, 38.33], [-7.44, 10.56, 36.6], [-8.78, 5.55, 36.18], [-5.9, 9.45, 34.43], [-8.62, 10.32, 33.93], [-9.18, 5.39, 32.26], [-6.96, 9.19, 31.79], [-9.25, 10.23, 30.55], [-10.55, 5.42, 29.7], [-2.21, 1.11, 40.79], [-0.76, 7.8, 40.35], [-2.12, 5.79, 38.8], [0.73, 6.66, 38.33], [-1.22, 7.63, 36.6], [-2.56, 2.62, 36.18], [0.32, 6.52, 34.43], [-2.44, 7.37, 34.06], [-2.96, 2.51, 32.23], [-0.96, 6.38, 31.85], [-2.8, 7.1, 29.87], [-4.25, 2.44, 29.8]], "relaxed_positions_A": [[-8.28, 6.3, 7.86], [-6.21, 7.45, 7.21], [-6.21, 8.83, 9.31], [-8.28, 10.28, 9.48], [-8.29, 5.91, 11.54], [-6.21, 7.37, 11.45], [-6.22, 8.79, 13.55], [-8.29, 10.26, 13.55], [-8.29, 5.86, 15.63], [-6.22, 7.33, 15.63], [-6.22, 8.79, 17.7], [-8.29, 10.26, 17.7], [-8.29, 5.86, 19.77], [-6.22, 7.33, 19.77], [-6.22, 8.79, 21.84], [-8.29, 10.26, 21.84], [-8.21, 5.97, 23.84], [-6.23, 7.52, 24.0], [-6.01, 8.64, 26.51], [-8.23, 10.16, 26.0], [-7.25, 6.01, 27.76], [-7.54, 9.11, 29.36], [-4.14, 6.3, 7.86], [-2.06, 7.45, 7.21], [-6.21, 2.96, 9.31], [-8.28, 4.42, 9.48], [-4.14, 5.91, 11.54], [-2.07, 7.37, 11.45], [-2.07, 8.79, 13.55], [-8.29, 4.4, 13.55], [-4.15, 5.86, 15.63], [-2.07, 7.33, 15.63], [-2.07, 8.79, 17.7], [-8.29, 4.4, 17.7], [-4.15, 5.86, 19.77], [-2.07, 7.33, 19.77], [-2.07, 8.79, 21.84], [-8.29, 4.4, 21.84], [-4.24, 6.03, 23.76], [-2.04, 7.32, 23.94], [-6.31, 3.05, 25.9], [-8.3, 4.58, 25.93], [-4.25, 6.42, 27.42], [-6.16, 3.11, 28.57], [0.01, 0.44, 7.86], [-10.36, 7.45, 7.21], [2.08, 2.96, 9.31], [0.01, 4.42, 9.48], [0.0, 0.05, 11.54], [-10.36, 7.37, 11.45], [2.07, 2.93, 13.55], [0.0, 4.4, 13.55], [0.0, 0.0, 15.63], [-10.36, 7.33, 15.63], [2.07, 2.93, 17.7], [0.0, 4.4, 17.7], [0.0, 0.0, 19.77], [-10.36, 7.33, 19.77], [2.07, 2.93, 21.84], [0.0, 4.4, 21.84], [-8.26, 11.63, 23.96], [-10.4, 7.31, 23.9], [-10.3, 8.69, 25.99], [0.05, 4.42, 26.08], [2.98, 5.31, 27.95], [-10.04, 7.05, 28.13], [0.01, 6.3, 7.86], [-2.06, 1.59, 7.21], [-2.07, 2.96, 9.31], [-4.14, 4.42, 9.48], [0.0, 5.91, 11.54], [-2.07, 1.51, 11.45], [-2.07, 2.93, 13.55], [-4.15, 4.4, 13.55], [0.0, 5.86, 15.63], [-2.07, 1.47, 15.63], [-2.07, 2.93, 17.7], [-4.15, 4.4, 17.7], [0.0, 5.86, 19.77], [-2.07, 1.47, 19.77], [-2.07, 2.93, 21.84], [-4.15, 4.4, 21.84], [0.02, 5.82, 23.94], [-2.04, 1.42, 23.93], [-2.1, 3.06, 25.82], [-4.18, 4.47, 25.74], [-1.4, 5.84, 27.77], [-2.46, 2.26, 28.31], [-2.9, 4.0, 40.86], [-5.59, 4.83, 40.43], [-2.81, 8.68, 38.87], [-4.11, 3.69, 38.4], [-6.06, 4.66, 36.67], [-3.25, 5.51, 36.25], [-4.52, 3.54, 34.5], [-7.27, 4.36, 34.1], [-3.65, 5.31, 32.26], [-5.77, 3.31, 32.0], [-7.79, 4.12, 30.17], [-5.04, 5.02, 29.86], [-9.11, 6.93, 40.86], [0.63, 1.9, 40.43], [3.41, 5.75, 38.87], [-10.33, 6.62, 38.4], [0.16, 1.73, 36.67], [-9.47, 8.44, 36.25], [-10.74, 6.47, 34.5], [-1.01, 1.5, 34.08], [-9.83, 8.22, 32.37], [-11.84, 6.36, 31.9], [-1.4, 1.3, 30.27], [1.24, 2.39, 29.82], [-3.59, 6.93, 40.86], [-6.28, 7.76, 40.43], [-7.65, 5.75, 38.87], [-4.8, 6.62, 38.4], [-6.75, 7.59, 36.67], [-3.94, 8.44, 36.25], [-5.21, 6.47, 34.5], [-7.91, 7.29, 34.08], [-4.36, 8.18, 32.21], [-6.4, 6.18, 31.93], [-8.43, 7.05, 30.2], [-5.6, 7.8, 29.54], [2.63, 4.0, 40.86], [-0.06, 4.83, 40.43], [-1.43, 2.82, 38.87], [1.42, 3.69, 38.4], [-0.53, 4.66, 36.67], [2.28, 5.51, 36.25], [1.01, 3.54, 34.5], [-1.71, 4.42, 34.08], [1.78, 5.5, 32.38], [-0.09, 3.43, 31.89], [-2.12, 4.13, 30.12], [0.61, 5.3, 29.85], [-8.42, 4.0, 40.86], [-6.97, 10.69, 40.43], [-8.34, 8.68, 38.87], [-5.49, 9.55, 38.4], [-7.44, 10.52, 36.67], [-8.78, 5.51, 36.25], [-5.9, 9.41, 34.5], [-8.6, 10.27, 34.01], [-9.2, 5.31, 32.3], [-6.98, 9.13, 31.81], [-9.3, 10.13, 30.52], [-10.47, 5.2, 29.61], [-2.21, 1.07, 40.86], [-0.76, 7.76, 40.43], [-2.12, 5.75, 38.87], [0.73, 6.62, 38.4], [-1.22, 7.59, 36.67], [-2.56, 2.58, 36.25], [0.32, 6.47, 34.5], [-2.44, 7.32, 34.09], [-2.94, 2.46, 32.33], [-0.93, 6.28, 31.91], [-2.88, 7.0, 30.0], [-4.3, 2.35, 29.87]], "largest_force_eV_per_A": 0.036}, "notes_on_the_results": {"warnings": ["The Fermi level has reached r²SCAN's own conduction band, whose carriers hold it back, so the barriers are less sure. The edges are read just behind the relaxed atoms.", "The joined cell has rearranged, moving an atom of S in CdS by 2.6 Å, and another search could end elsewhere.", "The crystals have begun to react or mix, and the values include that. These atoms have lost at least half of their shortest bonds to their own crystal, and are bonded to the other: 1 Cd of CdS (from S to Ti)."]}, "run_times": ["structure search with the learned potential PET-MAD and D3 (160 atoms): 193 s on 16 vCPUs (Intel Xeon).", "r²SCAN+rVV10 potentials and edges of a bulk crystal in our DFT code (2 atoms): 13 s on 16 vCPUs (Intel Xeon).", "HSE06 band edges of a bulk crystal in our DFT code (2 atoms): 7 s on 16 vCPUs (Intel Xeon).", "r²SCAN+rVV10 relaxation of a slab in our DFT code, 3 runs (72 to 160 atoms): 54 to 1,047 s each on 16 vCPUs (AMD EPYC).", "r²SCAN+rVV10 single point of a slab in our DFT code (160 atoms): 267 s on 60 vCPUs (AMD EPYC).", "r²SCAN+rVV10 single point of a slab in our DFT code, 2 runs (72 to 88 atoms): 262 to 319 s each on 16 vCPUs (AMD EPYC)."]}